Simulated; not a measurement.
{"series": "Adsorption of Ru(dmbd)(CO)3 on TiN(111)", "what_changes": "how the surface is ended", "about": "These values are gathered from the members' own records, and the series may have further members that aren't given here. A pair of members is compared in the methods that have both. The methods disagree on it if two put it in opposite orders, each by more than any stated margin, and it's otherwise too close to tell if one is within that margin. Signs are counted likewise. A percentage is null where the mean size is within the margin. Agreement between methods doesn't show that they're right.", "quantities": [{"quantity": "adsorption energy, in eV", "methods_and_checks": ["Plane-wave PAW DFT, with one adsorbate in a periodic slab's cell. A learned potential proposed the poses, r²SCAN+rVV10 relaxed the best, and the other functionals took its lowest structure, which they relaxed again on metals and left as it was elsewhere, so another form may be lower in them. Each value is for the lowest structure found in which the adsorbate stays whole, counted from the clean slab and the free adsorbate, and is negative for binding. A member that reacted in every start, or in effect in its lowest structure, is missing. Reactions weren't searched for and no barrier was calculated, so a member with no remark on a lower product may be only metastable too. Members can also differ in their cell, as each one's coverage shows, and unlike surfaces in their slab's thickness and in how fully they're ended."], "members": [{"member": "TiN(111), with a full layer of NH in the places of the next N", "note": "1.1 per nm²; hydrogen-bonded; its class is unchecked against measurements", "r²SCAN+rVV10": -0.67, "rev-vdW-DF2": -0.55, "vdW-DF2": -0.6}, {"member": "TiN(111), with a full layer of O in the places of the next N", "note": "1.1 per nm²; no bond to the surface; its class is unchecked against measurements", "r²SCAN+rVV10": -0.65, "rev-vdW-DF2": -0.54, "vdW-DF2": -0.6}, {"member": "TiN(111), with a full layer of O in the places of the next N, and H on one O in three", "note": "1.1 per nm²; no bond to the surface; its class is unchecked against measurements", "r²SCAN+rVV10": -0.85, "rev-vdW-DF2": -0.73, "vdW-DF2": -0.71}], "agreement": {"margin": 0.05, "all methods": {"on_each_member's_sign": {"agree": 3, "disagree": 0}, "on_each_pair's_order": {"agree": 2, "disagree": 0, "too_close_to_tell": 1}}, "rev-vdW-DF2 against r²SCAN+rVV10": {"on_each_member's_sign": {"agree": 3, "disagree": 0}, "on_each_pair's_order": {"agree": 2, "disagree": 0, "too_close_to_tell": 1}, "mean_difference": 0.117, "mean_absolute_difference_as_percent_of_the_mean_size": 16.1, "mean_absolute_difference_in_changes_between_members_as_percent_of_their_mean_size": 5.0}, "vdW-DF2 against r²SCAN+rVV10": {"on_each_member's_sign": {"agree": 3, "disagree": 0}, "on_each_pair's_order": {"agree": 2, "disagree": 0, "too_close_to_tell": 1}, "mean_difference": 0.0867, "mean_absolute_difference_as_percent_of_the_mean_size": 12.0, "mean_absolute_difference_in_changes_between_members_as_percent_of_their_mean_size": 45.0}}}]}